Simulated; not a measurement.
{"formula": "KPdSn", "space_group": "C2/m", "property": "orbital make-up of the electronic states", "method": {"name": "r²SCAN, with Löwdin's projections of the states", "program": "our DFT code", "known_error": "In our tests on 61 crystals, our DFT code and VASP agreed within 0.05 eV on a centre and 1 point on a share nine times in ten, but another choice of orbitals often changes a share by 10 to 60% of itself, and typically moves a centre by 0.1 eV, or by 0.3 for an early metal's d and 0.7 for a metal's p."}, "notes": ["Our DFT code projects the states on free atoms' orbitals, made orthogonal by Löwdin's method, and our own script averages over energy, so counts and shares are approximate.", "A shell's centre is the mean energy of the middle 80% of its filled states, over all its element's atoms, and its marks are the means around their 10% and 90% points. Its count includes its share of the bonds, so a formally empty shell has one too.", "Energies are from the Fermi level, and states are counted down to −12 eV, or −17 for K 3p, Sn 5s and Sn 5p. A shell may have gaps between its marks, so its centre is a mean and needn't be a level. Weight in a distant band can pull a mark far out, and the centre too.", "Densities of states are of both spins, and are converged to about 5%, except beside narrow peaks and in dips. Those at the Fermi level are averaged over about 0.1 eV, so beside a steep edge they take in its tail.", "The empty d shell of K isn't projected on, though those of Ca, Sr and Ba are. So the other atoms' figures take in part of that weight, and can read up to about a fifth higher than they would beside one of those three.", "The rest of the states lies in shells that aren't named, such as most elements' outer s, or in no orbital, as between the atoms. Most metals' empty p shells aren't projected on, so their neighbours' counts and shares take in part of that weight.", "These states are calculated without spin–orbit coupling, which would split Sn 5p."], "values": {"filled_shells": {"K 3p": {"electrons_per_atom": 6.0, "centre_eV": -15.3, "lower_mark_eV": -15.4, "upper_mark_eV": -15.2}, "Pd 4d": {"electrons_per_atom": 9.4, "centre_eV": -3.0, "lower_mark_eV": -4.1, "upper_mark_eV": -1.8}, "Sn 5s": {"electrons_per_atom": 1.6, "centre_eV": -7.25, "lower_mark_eV": -8.6, "upper_mark_eV": -2.4}, "Sn 5p": {"electrons_per_atom": 2.9, "centre_eV": -2.22, "lower_mark_eV": -4.4, "upper_mark_eV": -0.4}}, "states_at_the_fermi_level_per_eV_per_atom": 0.23, "mean_states_per_eV_per_atom_in_ranges_from_the_fermi_level": {"−1.5 to 0 eV": 0.49, "−0.3 to 0 eV": 0.29, "0 to 0.3 eV": 0.28, "0 to 1.5 eV": 0.41}, "shares_at_the_fermi_level_percent": {"Sn 5p": 64, "Pd 4d": 22, "Sn 5s": 2, "the rest": 11}, "states_at_the_fermi_level_per_eV_per_atom_of_its_element": {"Pd 4d": 0.15, "Sn 5s": 0.014, "Sn 5p": 0.44}}, "structure": {"cell": {"a": 6.547, "b": 7.144, "c": 7.615, "beta": 93.06}, "sites": [["K", "4i", 0.2419, 0, 0.339], ["Pd", "4g", 0, 0.2093, 0], ["Sn", "4i", 0.2855, 0, 0.8598]], "relaxed_in": "r²SCAN", "starting_structure": "a guess, made by putting other elements into another crystal's structure, and relaxing or resizing it with learned potentials"}, "ground_state": {"method": "r²SCAN", "program": "our DFT code", "energy_above_hull_meV_per_atom": 0, "magnetic_order": "none"}, "notes_on_the_results": {"notes": ["Within 1.5 eV of the Fermi level the density of states, per eV and atom and averaged over about 0.1 eV, is highest (0.72) at −0.65 eV. It stays above half of that from −1.88 to −0.23 eV, which reaches beyond those 1.5 eV. Within 1.5 eV of the Fermi level it is lowest (0.23) at the Fermi level."]}, "run_times": {"this_property": ["Our DFT code, r²SCAN single point with density of states (6 atoms, 320 k-points, 1,764-point k-mesh for the density of states): 25 s on 16 vCPUs (Intel Xeon)."]}}